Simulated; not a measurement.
{"title": "Ordered monolayers of R–COOH (R = biphenyl-4-yl) on bare α-Al₂O₃(0001)", "method": "Plane-wave PAW DFT in VASP 6.6.1, at 0 K with no vibrations. rev-vdW-DF2 relaxed the structures, and r²SCAN+rVV10, optB88-vdW and BEEF-vdW are single points on those. The three vdW-DFs use VASP's recommended PAW datasets at 500 eV, and r²SCAN+rVV10 harder ones at 600 eV. The single points have real-space projectors, a dipole correction and on a metal a finer mesh of k-points than the relaxations. Smearing is Gaussian, of 0.15 eV on a metal and otherwise 0.03, and energies are extrapolated to none. At each density, rigid molecules with extended chains were packed from random starts, the learned potential PET-MAD-S with D3 relaxed and varied the best of those, and DFT relaxed the lowest few. The free molecule is the lowest of up to four conformers, with its chain extended. A second search on the potential began from the lowest arrangements of the heads and their protons that it had found with ethyl tails.", "known_errors": "This kind of calculation missed our marks against measured monolayers, each of which was compared at its measured density, or else at the one with the lowest energy per molecule. For 33 layers the change of work function was off by 0.5 to 0.6 eV (69 to 87%, by the functional), mostly too negative, which is about as poor as guessing one value. Only 8 of those were measured from a clean face, and there rev-vdW-DF2 was off by 0.4 eV (56%). The tilts of 22 were off by 23° (109%), mostly too large. The thicknesses of 13 were off by 18%, and the densities of 18 by 19%, both mostly too small. The energies are unchecked. A second, harder search of 55 random layers found a packing over 0.1 eV lower for 3 of them, by up to 0.3 eV (16%). It moved their changes of work function, which depend strongly on the packing, by about 0.14 eV (12%) on average, and by up to 1.6 eV. Finer k-points moved 16 layers' energies by at most 0.02 eV (0.3% on average). The layer is a perfect crystal with at most three molecules in its cell, on a flat face. So small a cell can space the heads unevenly, which overstates a layer's crowding. A real layer has disordered chains, domains and pinholes, and may rebuild the face, as thiolates do on Cu, Ag and Au by binding adatoms. The search started from the stated form of the head, with acidic protons free to move, so another form may be lower. No barrier to forming the layer, or to its falling apart, was calculated. The energies leave out the entropy that a gas loses on binding, and any solvent, so they don't by themselves say which density forms. ", "face": {"name": "bare α-Al₂O₃(0001)", "made": "The slab was cut from the bulk crystal, with 4 Al–O₃–Al layers, of which the lowest is held. Its back is bare and relaxed. It keeps the lattice constants of r²SCAN+rVV10, and was relaxed again in each layer's own cell."}, "molecule": {"formula": "C₁₃H₁₀O₂", "smiles": "OC(=O)c1ccc(cc1)c1ccccc1", "R": "biphenyl-4-yl"}, "equation": "R–COOH → RCOO* + H*", "notation": "* marks what is on the face, and a negative energy is downhill from the clean face and the gas. The H* is on one of the face's anions. A tilt is from the face's normal, and the thickness runs from the clean face's highest atom to each molecule's highest, both other than H, and is averaged over the cell's molecules. The change of work function is that of the vacuum level over the face, against that under the slab. It leaves out band bending.", "layers": [{"molecules_per_nm²": 5.11, "area_per_molecule_Å²": 19.6, "molecules_in_the_cell": 2, "k_points": "2×4", "energy_of_the_equation_per_molecule_eV": {"rev-vdW-DF2": -2.81, "r²SCAN+rVV10": -2.99, "optB88-vdW": -3.23, "BEEF-vdW": -2.26}, "energy_per_area_in_rev-vdW-DF2_eV_per_nm²": -14.4, "change_of_work_function_eV": {"rev-vdW-DF2": -1.02, "r²SCAN+rVV10": -0.96, "optB88-vdW": -1.03, "BEEF-vdW": -0.92}, "tilt_of_each_tail_degrees": [8, 8], "thickness_Å": 11.5, "each_molecule's_bonds_to_the_face_Å": ["O–Al 1.80", "O–Al 1.77"], "packings_relaxed_with_the_potential": 476, "DFT's_other_packings_above_it_eV_per_molecule": [0.07, 0.18]}, {"molecules_per_nm²": 3.41, "area_per_molecule_Å²": 29.3, "molecules_in_the_cell": 2, "k_points": "2×4", "energy_of_the_equation_per_molecule_eV": {"rev-vdW-DF2": -2.95, "r²SCAN+rVV10": -3.05, "optB88-vdW": -3.33, "BEEF-vdW": -2.78}, "energy_per_area_in_rev-vdW-DF2_eV_per_nm²": -10.0, "change_of_work_function_eV": {"rev-vdW-DF2": -1.33, "r²SCAN+rVV10": -1.31, "optB88-vdW": -1.34, "BEEF-vdW": -1.26}, "tilt_of_each_tail_degrees": [32, 37], "thickness_Å": 9.9, "each_molecule's_bonds_to_the_face_Å": ["O–Al 1.86, O–Al 1.86", "O–Al 1.81"], "packings_relaxed_with_the_potential": 455, "DFT's_other_packings_above_it_eV_per_molecule": [0.19, 0.25]}, {"molecules_per_nm²": 2.56, "area_per_molecule_Å²": 39.1, "molecules_in_the_cell": 1, "k_points": "2×4", "energy_of_the_equation_per_molecule_eV": {"rev-vdW-DF2": -2.76, "r²SCAN+rVV10": -2.84, "optB88-vdW": -3.15, "BEEF-vdW": -2.53}, "energy_per_area_in_rev-vdW-DF2_eV_per_nm²": -7.1, "change_of_work_function_eV": {"rev-vdW-DF2": -1.43, "r²SCAN+rVV10": -1.43, "optB88-vdW": -1.44, "BEEF-vdW": -1.39}, "tilt_of_each_tail_degrees": [47], "thickness_Å": 8.4, "each_molecule's_bonds_to_the_face_Å": ["O–Al 1.87, O–Al 1.88"], "packings_relaxed_with_the_potential": 210, "DFT's_other_packings_above_it_eV_per_molecule": [0.01, 0.13]}], "between_the_densities": {"molecules_per_nm²_with_the_lowest_energy_per_molecule": {"rev-vdW-DF2": 3.41, "r²SCAN+rVV10": 3.41, "optB88-vdW": 3.41, "BEEF-vdW": 3.41}, "one_density_is_within_0.05_eV_of_the_lowest_in_every_method": true, "energy_of_each_added_molecule_eV": {"from 2.56 to 3.41 per nm²": {"rev-vdW-DF2": -3.5, "r²SCAN+rVV10": -3.7, "optB88-vdW": -3.9, "BEEF-vdW": -3.5}, "from 3.41 to 5.11 per nm²": {"rev-vdW-DF2": -2.5, "r²SCAN+rVV10": -2.9, "optB88-vdW": -3.0, "BEEF-vdW": -1.2}}, "note": "An added molecule's energy is a small difference between two layers, which magnifies their errors several times."}, "structure_of_one_layer": {"molecules_per_nm²": 5.11, "cell_Å": [[2.695, 7.779, 0.0], [-4.491, 1.556, 0.0], [0.0, 0.0, 36.0]], "atoms_Å": ["Al -4.49 1.56 1.00 held", "O -1.57 0.59 1.14 held", "O -0.62 3.01 1.14 held", "O -3.19 2.62 1.14 held", "Al -3.59 4.15 2.00 held", "Al -1.80 2.07 2.30", "O 0.61 4.04 3.29", "O -0.22 1.62 3.29", "O -2.19 3.66 3.30", "Al 0.00 0.01 4.19", "Al 0.90 2.60 4.63", "O -0.60 3.21 5.54", "O -3.41 2.53 5.52", "O 1.31 8.28 5.51", "Al -1.85 2.08 6.45", "Al -0.01 -0.05 6.79", "O -2.00 3.53 7.61", "O -2.96 1.12 7.64", "O -0.36 1.52 7.79", "Al 1.06 2.51 8.34", "Al -0.90 4.67 1.00 held", "O -2.47 5.26 1.14 held", "O -1.52 7.68 1.14 held", "O 0.40 5.74 1.14 held", "Al 0.00 7.26 2.00 held", "Al -2.69 6.74 2.30", "O -0.28 8.72 3.30", "O -1.11 6.29 3.30", "O 1.40 6.78 3.30", "Al -0.90 4.67 4.18", "Al 0.01 7.25 4.64", "O -1.52 7.89 5.48", "O 0.23 5.59 5.51", "O -2.30 5.16 5.50", "Al 1.83 5.21 6.47", "Al -0.92 4.67 6.76", "O 1.50 6.67 7.66", "O 0.61 4.20 7.84", "O -1.30 6.18 7.62", "Al -0.07 7.26 8.23", "O -0.32 7.27 10.02", "C -0.05 6.21 10.72", "O 0.36 5.13 10.22", "C -0.21 6.34 12.19", "C -0.88 7.43 12.76", "C -0.92 7.59 14.14", "C -0.27 6.69 15.00", "C 0.36 5.57 14.41", "C 0.38 5.40 13.04", "C -0.21 6.91 16.47", "C -0.82 8.03 17.07", "C -0.74 8.26 18.44", "C -0.05 7.38 19.27", "C 0.56 6.26 18.70", "C 0.48 6.03 17.33", "H -1.37 8.16 12.11", "H -1.44 8.46 14.54", "H 0.88 4.83 15.03", "H 0.90 4.55 12.59", "H -1.38 8.75 16.46", "H -1.23 9.14 18.86", "H 0.01 7.56 20.34", "H 1.11 5.55 19.32", "H 0.98 5.15 16.93", "O -3.36 3.88 10.10", "C -4.32 3.35 10.81", "O -5.38 2.90 10.31", "C -4.11 3.35 12.28", "C -5.17 2.99 13.12", "C -5.04 3.10 14.50", "C -3.86 3.58 15.10", "C -2.78 3.88 14.23", "C -2.90 3.78 12.85", "C -3.76 3.79 16.56", "C -4.85 3.52 17.42", "C -4.77 3.75 18.79", "C -3.60 4.25 19.36", "C -2.51 4.52 18.53", "C -2.59 4.29 17.16", "H -6.10 2.65 12.68", "H -5.91 2.84 15.12", "H -1.83 4.23 14.63", "H -2.07 4.04 12.20", "H -5.79 3.13 17.02", "H -5.64 3.53 19.41", "H -3.54 4.43 20.44", "H -1.58 4.91 18.95", "H -1.71 4.51 16.55", "H -0.80 1.38 8.73", "H 0.57 4.73 8.73"]}, "run_times": ["rev-vdW-DF2 relaxation of a molecule in VASP, with the learned potential PET-MAD-S choosing the steps, 2 runs (25 atoms): 323 to 347 s each on 32 vCPUs (AMD EPYC).", "single points of a molecule in VASP, in rev-vdW-DF2, optB88-vdW, BEEF-vdW (25 atoms): 504 s on 32 vCPUs (AMD EPYC).", "single points of a molecule in VASP, in r²SCAN+rVV10 (25 atoms): 459 s on 32 vCPUs (AMD EPYC).", "search over packings with the learned potential PET-MAD-S and D3, 12 runs (62 to 110 atoms): 469 to 1,377 s each on 32 vCPUs (AMD EPYC).", "rev-vdW-DF2 relaxation in VASP, with the learned potential PET-MAD-S choosing the steps, 12 runs (60 to 110 atoms): 519 to 1,644 s each on 32 vCPUs (AMD EPYC, Intel Xeon).", "rev-vdW-DF2 relaxation in VASP, with the learned potential PET-MAD-S choosing the steps, 3 runs (40 atoms): 497 to 840 s each on 16 vCPUs (AMD EPYC, Intel Xeon).", "single points in VASP, in rev-vdW-DF2, optB88-vdW, BEEF-vdW, 4 runs (60 to 110 atoms): 525 to 1,218 s each on 32 vCPUs (AMD EPYC).", "single points in VASP, in r²SCAN+rVV10, 5 runs (40 to 110 atoms): 584 to 1,630 s each on 32 vCPUs (AMD EPYC, Intel Xeon).", "single points in VASP, in rev-vdW-DF2, with spin, 3 runs (65 to 110 atoms): 485 to 701 s each on 32 vCPUs (AMD EPYC, Intel Xeon).", "single points in VASP, in rev-vdW-DF2, optB88-vdW, BEEF-vdW (40 atoms): 741 s on 16 vCPUs (AMD EPYC).", "search over packings with the learned potential PET-MAD-S and D3, 6 runs (51 to 65 atoms): 198 to 669 s each on 16 vCPUs (AMD EPYC, Intel Xeon)."]}